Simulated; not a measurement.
{"material": "Pm-3m TaIr₃(100) on I4₁/amd TiO₂(112)", "family": "metals on semiconductors and insulators", "design": {"substrate": "TiO2 I4_1/amd", "film": "TaIr3", "fit": 1}, "method": "One abrupt interface between two stoichiometric slabs in vacuum, at 0 K, with the film strained to the substrate. Indices are on the axes of each space group's standard setting. Each crystal was relaxed beforehand in r²SCAN+rVV10 in VASP. The learned potential PET-MAD ranked its faces and endings, and with D3 chose the arrangement, and but for magnetic metals and some other magnets set the film's thinning and inner displacements and each slab's far face, which DFT holds as they are. r²SCAN+rVV10 in our DFT code (PAW, 480 eV, dipole correction) relaxed up to 6 Å on each side of the interface, and the same atoms of each slab alone, for up to three pairs of endings. The values are those of the pair with the highest work of separation less the cost of its two cuts, which is the potential's less what the bare slabs gain in DFT. Band edges are those of the unstrained bulk crystals in HSE06, plus any spin–orbit shift from r²SCAN in VASP, lined up by the atoms' potentials in each slab's middle, and followed to the interface along any field there.", "check_against_measurements": {"summary": "The barriers were compared with published measurements on 249 pairs, whatever face was measured and with a pair's two barriers related by its measured gap, and were 0.45 eV off for electrons and 0.53 for holes (root mean square), with the largest misses on wide gaps. Their differences between two substrates under one metal beat predicting none, though for electrons only narrowly without the gaps of over 5 eV, but those between two metals on one substrate didn't: they were 0.44 eV off against 0.38, though 70% of those measured at 0.2 eV or more had the right sign. The works were compared with those of 62 pairs, mostly from liquid drops on ceramics or glass and then raised by 28% (the median by which the solid metals' calculated surface energies exceed their liquids' measured surface tensions), and were 0.76 J/m² too high on average, most of all on nitrides, SiC and diamond, and their differences were worse than predicting none (1.04 against 0.54 J/m²). The dipole is unchecked. Where two metals' barriers were calculated to differ by 0.65 eV or more, the measured difference was typically a third of that, so a ranking of metals is the calculation's, and may not hold in real contacts. The 25 electron barriers that were calculated at 0.6 eV or less, with 1.5 eV or more for holes, were 0.5 eV too low on average. About a fifth of the library was added after this comparison: most of its magnets, ordered alloys and semimetals, every crystal of over 24 atoms, and those with Pr, Nd or a noble gas. Eleven electron barriers with those metals, seven of them Cr's, were then 0.77 eV off, or 0.43 without Cr on BN, which was 2.2 eV too low. Three more were stopped unfinished.", "properties": {"electron barrier": {"bar": "missed, with an error in a change of substrate of 0.63 eV, against a bar of 0.40 and 1.31 for predicting no change", "least_change_taken_as_resolved": "0.65 eV"}, "hole barrier": {"bar": "missed, with an error in a change of substrate of 0.80 eV, against a bar of 0.40 and 1.71 for predicting no change", "least_change_taken_as_resolved": "0.8 eV"}}, "failed": {"a barrier's change between two metals on one substrate": "an error of 0.44 eV, against a bar of 0.40 and 0.38 for predicting no change", "work of separation": "an error in a change of 1.04 J/m², against a bar of 0.45 and 0.54 for predicting no change"}}, "known_limit": "Against measurements of liquid metals on crystals with a gap, this method's works of separation did worse than predicting no change. They are those of ideal, clean faces, and can be many times the measured ones, above all on diamond, SiC and nitrides. Our DFT code often warns that a k-mesh, which is shifted off Γ, lacks the crystal's symmetry. For 107 bulk crystals with that warning, the HSE06 gaps were within 0.1 eV of VASP's. Its effect on the slabs is untested.", "warnings": ["Nothing tests how far the two crystals would react in time, or whether this interface could be grown. Other faces, endings or oxygen contents can give very different values."], "substrate": {"formula": "TiO2", "space_group": "I4_1/amd", "lattice_lengths_A": [3.785, 3.785, 9.516], "face": "(112)", "cells_in_the_ending": 1, "outer_planes_before_relaxing": "O₂, Ti₂ at 1.0 Å, O₂ at 1.9 Å, O₂ at 2.3 Å", "on_the_relaxed_bare_face": "each element's outermost atom lies at a depth of 0.0 Å for O and 1.0 Å for Ti", "hse06_gap_eV": 3.59, "r2scan_rvv10_gap_without_spin_orbit_coupling_eV": 2.48, "spin_orbit_coupling_included": false, "bare_ionisation_energy_eV": 8.76, "bare_electron_affinity_eV": 5.17}, "film": {"formula": "TaIr3", "space_group": "Pm-3m", "lattice_lengths_A": [3.886, 3.886, 3.886], "face": "(100)", "cells_in_the_ending": 1, "outer_planes_before_relaxing": "TaIr, Ir₂ at 1.9 Å", "on_the_relaxed_bare_face": "each element's outermost atom lies at a depth of 0.0 Å for Ta and 0.0 Å for Ir", "note": "The lattice lengths are the unstrained crystal's, and the bare levels the strained film's.", "bare_work_function_eV": 5.19}, "fit": "2 cells of TaIr₃(100) on 1 of TiO₂(112), with [01-1] along [1-10], in 29.2 Å² and 72 atoms; the film is strained by −0.7% and −2.6% in the plane and +1.3% along its normal", "values": {"electron_barrier_eV": 0.82, "hole_barrier_eV": 2.77, "work_of_separation_J_per_m2": 2.73, "shortest_distance_across_A": 1.88, "interface_dipole_eV": -0.81}, "standard_errors": {}, "definitions": {"electron_barrier_eV": "The substrate's conduction edge less the Fermi level.", "hole_barrier_eV": "The Fermi level less the substrate's valence edge.", "work_of_separation_J_per_m2": "The energy to part the interface into two relaxed slabs, with the film still strained.", "shortest_distance_across_A": "The shortest distance between an atom of the substrate and one of the film.", "interface_dipole_eV": "How far joining raises the film's levels against the substrate's, from where a common vacuum level puts them."}, "search": ["the learned potential PET-MAD, with D3's dispersion, relaxed 32 placings of 2 pairs of endings, and has a work of separation of 2.88 J/m² for this one", "TiO₂ ends, before relaxing and in one cell of its face, in O₂, Ti₂ at 1.0 Å, O₂ at 1.9 Å, O₂ at 2.3 Å", "TaIr₃ ends, before relaxing and in one cell of its face, in TaIr, Ir₂ at 1.9 Å"], "other_endings": ["in the same DFT with TaIr₃ ending in Ir₂, TaIr at 1.9 Å, which ranks 1.24 J/m² behind: electron barrier 0.39 eV, hole barrier 3.20 eV, dipole −0.55 eV and work of separation 1.49 J/m², with a bare work function of 5.02 eV for TaIr₃ and Ir–O nearest across (its joined cell's furthest atom, of O, moved 0.68 Å; less sure, for charge in r²SCAN's own bands)"], "bonding": "shortest distance across 1.88 Å (Ta–O, the film's atom first); contacts within 1.17 times their covalent radii and 0.7 Å of both atoms' shortest: Ta–O 6.8 per nm² at 1.88 Å, Ir–Ti 6.8 per nm² at 2.78 Å", "structure": {"cell_A": [[5.353, 0.0, 0.0], [0.0, 5.459, 0.0], [0.0, 0.0, 43.2]], "symbols": "O O Ti Ti O O O O Ti Ti O O O O Ti Ti O O O O Ti Ti O O O O Ti Ti O O O O Ti Ti O O O O Ti Ti O O O O Ti Ti O O Ir Ir Ta Ir Ir Ir Ta Ir Ir Ir Ta Ir Ir Ir Ta Ir Ir Ir Ta Ir Ir Ir Ta Ir", "substrate_atoms": 48, "positions_from_the_learned_potential_A": [[4.09, 4.95, 6.89], [5.28, 2.22, 6.89], [4.23, 1.0, 7.88], [5.14, 3.73, 7.88], [0.07, 0.15, 8.87], [3.95, 2.88, 8.87], [1.33, 3.52, 9.13], [2.68, 0.79, 9.13], [1.42, 5.18, 10.16], [2.59, 2.45, 10.16], [2.69, 4.19, 11.13], [1.33, 1.46, 11.13], [3.99, 2.12, 11.51], [0.02, 4.85, 11.51], [4.01, 3.83, 12.47], [5.35, 1.1, 12.47], [5.35, 2.83, 13.44], [4.01, 0.1, 13.44], [1.34, 0.79, 13.83], [2.68, 3.52, 13.83], [1.34, 2.52, 14.8], [2.68, 5.25, 14.8], [2.68, 1.52, 15.78], [1.34, 4.25, 15.78], [4.01, 4.94, 16.16], [5.35, 2.21, 16.16], [4.01, 1.21, 17.14], [5.35, 3.94, 17.14], [5.35, 0.21, 18.11], [4.01, 2.94, 18.11], [1.34, 3.62, 18.5], [2.68, 0.9, 18.5], [1.34, 5.35, 19.47], [2.68, 2.62, 19.47], [2.7, 4.35, 20.43], [1.32, 1.62, 20.43], [4.0, 2.29, 20.85], [0.01, 5.02, 20.84], [4.03, 4.04, 21.8], [5.34, 1.31, 21.8], [5.24, 2.98, 22.84], [4.13, 0.25, 22.84], [1.4, 1.16, 23.11], [2.61, 3.89, 23.11], [1.34, 2.82, 24.08], [2.67, 0.09, 24.08], [3.16, 1.96, 24.58], [0.85, 4.69, 24.58], [2.02, 3.5, 36.31], [4.69, 3.5, 36.31], [0.68, 4.87, 34.48], [0.67, 2.14, 34.45], [2.01, 3.5, 32.46], [4.69, 3.5, 32.46], [0.68, 4.86, 30.51], [0.67, 2.13, 30.51], [2.02, 3.5, 28.56], [4.69, 3.51, 28.56], [0.63, 4.83, 26.44], [0.7, 2.16, 26.64], [4.69, 0.77, 36.31], [2.01, 0.77, 36.31], [3.35, 2.14, 34.48], [3.35, 4.87, 34.45], [4.69, 0.77, 32.46], [2.01, 0.77, 32.46], [3.35, 2.13, 30.51], [3.35, 4.86, 30.51], [4.69, 0.78, 28.56], [2.01, 0.78, 28.55], [3.4, 2.11, 26.44], [3.33, 4.89, 26.64]], "relaxed_positions_A": [[4.09, 4.95, 6.89], [5.28, 2.22, 6.89], [4.23, 1.0, 7.88], [5.14, 3.73, 7.88], [0.07, 0.15, 8.87], [3.95, 2.88, 8.87], [1.33, 3.52, 9.13], [2.68, 0.79, 9.13], [1.42, 5.18, 10.16], [2.59, 2.45, 10.16], [2.69, 4.19, 11.13], [1.33, 1.46, 11.13], [3.99, 2.12, 11.51], [0.02, 4.85, 11.51], [4.01, 3.83, 12.47], [5.35, 1.1, 12.47], [5.35, 2.83, 13.44], [4.01, 0.1, 13.44], [1.34, 0.79, 13.83], [2.68, 3.52, 13.83], [1.34, 2.52, 14.8], [2.68, 5.25, 14.8], [2.68, 1.52, 15.78], [1.34, 4.25, 15.78], [4.01, 4.94, 16.16], [5.35, 2.21, 16.16], [4.01, 1.21, 17.14], [5.35, 3.94, 17.14], [5.35, 0.21, 18.11], [4.01, 2.94, 18.11], [1.34, 3.62, 18.5], [2.68, 0.9, 18.5], [1.34, 5.35, 19.47], [2.68, 2.62, 19.47], [2.69, 4.36, 20.42], [1.32, 1.63, 20.42], [4.0, 2.3, 20.84], [0.02, 5.03, 20.84], [4.03, 4.06, 21.8], [5.34, 1.33, 21.8], [5.26, 3.01, 22.82], [4.11, 0.28, 22.82], [1.39, 1.15, 23.11], [2.63, 3.88, 23.11], [1.36, 2.82, 24.08], [2.66, 0.09, 24.08], [3.14, 1.95, 24.61], [0.88, 4.68, 24.61], [2.01, 3.49, 36.36], [4.69, 3.49, 36.36], [0.67, 4.85, 34.53], [0.67, 2.12, 34.5], [2.01, 3.49, 32.51], [4.69, 3.49, 32.51], [0.67, 4.85, 30.54], [0.67, 2.12, 30.55], [2.01, 3.5, 28.59], [4.69, 3.5, 28.61], [0.62, 4.83, 26.47], [0.69, 2.14, 26.69], [4.69, 0.76, 36.36], [2.01, 0.76, 36.36], [3.35, 2.12, 34.53], [3.35, 4.85, 34.5], [4.69, 0.76, 32.51], [2.01, 0.76, 32.51], [3.35, 2.12, 30.54], [3.35, 4.85, 30.55], [4.68, 0.77, 28.61], [2.0, 0.77, 28.59], [3.4, 2.1, 26.47], [3.33, 4.87, 26.69]], "largest_force_eV_per_A": 0.069}, "run_times": ["structure search with the learned potential PET-MAD and D3 (72 atoms): 205 s on 16 vCPUs (AMD EPYC).", "r²SCAN+rVV10 potentials and edges of a bulk crystal in our DFT code (6 atoms): 7 s on 16 vCPUs (Intel Xeon).", "HSE06 band edges of a bulk crystal in our DFT code (6 atoms): 8 s on 16 vCPUs (AMD EPYC).", "r²SCAN+rVV10 relaxation of a slab in our DFT code, 5 runs (24 to 72 atoms): 42 to 251 s each on 16 vCPUs (Intel Xeon).", "r²SCAN+rVV10 single point of a slab in our DFT code, 5 runs (24 to 72 atoms): 43 to 222 s each on 16 vCPUs (Intel Xeon)."]}